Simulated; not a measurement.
{"formula": "Na3AgGe", "space_group": "Cmcm", "property": "Bader charges", "method": {"name": "r²SCAN, with Bader's analysis of the density", "program": "our DFT code", "known_error": "In our tests on over 100 crystals, our DFT code's and VASP's mean charges of an element differed by 0.01 e in the median, and by about 0.3 e at most, in perchlorates, where our DFT code's match a calculation with all the electrons."}, "notes": ["A Bader charge is not an oxidation state: in a salt it's usually smaller, and in an alloy it also counts how the atoms share the space.", "Our own script averages the atoms' charges, and gives any maximum of the density on a bond between two like atoms of a non-metal or metalloid to those atoms.", "Electrons between the atoms, as in an electride, count as an atom's unless the density has a maximum there."], "structure": {"cell": {"a": 5.161, "b": 10.328, "c": 8.737}, "sites": [["Na", "4c", 0, 0.4381, 0.25], ["Na", "8f", 0, 0.2883, 0.5782], ["Ag", "4a", 0, 0, 0], ["Ge", "4c", 0, 0.1316, 0.25]], "relaxed_in": "r²SCAN", "starting_structure": "a guess, made by putting other elements into another crystal's structure, and relaxing or resizing it with learned potentials"}, "values": {"mean_charges_e": {"Na": 0.76, "Ag": -0.81, "Ge": -1.48}, "mean_basin_volumes_Å3": {"Na": 11.2, "Ag": 39.2, "Ge": 43.7}}, "ground_state": {"method": "r²SCAN", "program": "our DFT code", "energy_above_hull_meV_per_atom": 0, "magnetic_order": "none"}, "run_times": {"this_property": ["Our DFT code, r²SCAN single point with Bader charges (10 atoms, 400 k-points): 14 s on 4 vCPUs (AMD EPYC)."]}}